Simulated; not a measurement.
{"formula": "CaMg2Ir", "space_group": "Pnma", "property": "plasma frequency and Fermi velocity", "method": {"name": "r²SCAN", "program": "The DFT code and BoltzTraP2 26.3.1", "known_error": "In our tests on 28 metals, its plasma frequencies missed the measured ones by 13% in the median and were mostly too high, most of all in the magnets Fe and FeSn, at 1.7 and 2.6 times the measured."}, "notes": ["BoltzTraP2 interpolated the bands from 729 irreducible k-points. The sums over the Fermi surface are at 300 K, without spin–orbit coupling. The plasma frequency is Drude's, unscreened. All electrons are taken to have one mean free path λ, which isn't calculated. Correlations that make electrons heavier are left out."], "caution": "The crystal's structure or ground state is in some doubt; see the notes after the results.", "structure": {"cell": {"a": 7.859, "b": 7.803, "c": 5.619}, "sites": [["Ca", "4c", 0.0329, 0.25, 0.0979], ["Mg", "8d", 0.1647, 0.0587, 0.606], ["Ir", "4c", 0.373, 0.25, 0.8867]], "relaxed_in": "r²SCAN", "starting_structure": "a guess, made by putting other elements into another crystal's structure, and relaxing or resizing it with learned potentials"}, "values": {"plasma_frequency_eV": 3.26, "rms_fermi_velocity_1e5_m_per_s": 4.62, "resistivity_times_mean_free_path_1e-16_ohm_m2": 22.6, "lowest_plasma_frequency_eV": 3.01, "highest_plasma_frequency_eV": 3.69, "resistivity_times_mean_free_path_along_best_axis_1e-16_ohm_m2": 18.9, "resistivity_times_mean_free_path_along_worst_axis_1e-16_ohm_m2": 25.4}, "ground_state": {"method": "r²SCAN", "program": "dft", "energy_above_hull_meV_per_atom": 0, "magnetic_order": "none"}, "notes_on_the_results": {"notes": ["The plasma frequency is 3.69 eV along b, 3.04 along a and 3.01 along c, with a root mean square of 3.26. On their own k-mesh, these sums have 0.41 states per eV and atom at the Fermi level.", "The resistivity times λ is 18.9 × 10⁻¹⁶ Ω m² along b, 24.7 along c and 25.4 along a, with a harmonic mean of 22.6.", "The remaining notes are on the crystal's structure and ground state.", "Learned potentials relaxed some other structures of this formula and put them higher, and DFT didn't calculate them, so one may still be lower."]}, "run_times": {"this_property": ["r²SCAN single point with band energies, 7 runs (16 atoms, 128 k-points): from 11 s (bands at 48 k-points) to 37 s (bands at 729 k-points) on 16 vCPUs (AMD EPYC), summing to 2.8 min.", "BoltzTraP2, band interpolation and Boltzmann transport, 4 runs (16 atoms, 7 bands): from 3 s (48 irreducible k-points) to 4 s (729 irreducible k-points) on 4 vCPUs, summing to 13 s.", "Together these used 46 vCPU-minutes."]}}